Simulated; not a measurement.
{"material": "I4₁/amd YSi₂(001) on P4/nmm SnO(001)", "family": "metals on semiconductors and insulators", "design": {"substrate": "SnO", "film": "YSi2", "fit": 1}, "method": "One abrupt interface between two stoichiometric slabs in vacuum, at 0 K, with the film strained to the substrate. Indices are on the axes of each space group's standard setting. Each crystal was relaxed beforehand in r²SCAN+rVV10 in VASP. The learned potential PET-MAD ranked its faces and endings, and with D3 chose the arrangement, and but for magnetic metals and some other magnets set the film's thinning and inner displacements and each slab's far face, which DFT holds as they are. r²SCAN+rVV10 in our DFT code (PAW, 480 eV, dipole correction) relaxed up to 6 Å on each side of the interface, and the same atoms of each slab alone, for up to three pairs of endings. The values are those of the pair with the highest work of separation less the cost of its two cuts, which is the potential's less what the bare slabs gain in DFT. Band edges are those of the unstrained bulk crystals in HSE06, plus any spin–orbit shift from r²SCAN in VASP, lined up by the atoms' potentials in each slab's middle, and followed to the interface along any field there.", "check_against_measurements": {"summary": "The barriers were compared with published measurements on 249 pairs, whatever face was measured and with a pair's two barriers related by its measured gap, and were 0.45 eV off for electrons and 0.53 for holes (root mean square), with the largest misses on wide gaps. Their differences between two substrates under one metal beat predicting none, though for electrons only narrowly without the gaps of over 5 eV, but those between two metals on one substrate didn't: they were 0.44 eV off against 0.38, though 70% of those measured at 0.2 eV or more had the right sign. The works were compared with those of 62 pairs, mostly from liquid drops on ceramics or glass and then raised by 28% (the median by which the solid metals' calculated surface energies exceed their liquids' measured surface tensions), and were 0.76 J/m² too high on average, most of all on nitrides, SiC and diamond, and their differences were worse than predicting none (1.04 against 0.54 J/m²). The dipole is unchecked. Where two metals' barriers were calculated to differ by 0.65 eV or more, the measured difference was typically a third of that, so a ranking of metals is the calculation's, and may not hold in real contacts. The 25 electron barriers that were calculated at 0.6 eV or less, with 1.5 eV or more for holes, were 0.5 eV too low on average. About a fifth of the library was added after this comparison: most of its magnets, ordered alloys and semimetals, every crystal of over 24 atoms, and those with Pr, Nd or a noble gas. Eleven electron barriers with those metals, seven of them Cr's, were then 0.77 eV off, or 0.43 without Cr on BN, which was 2.2 eV too low. Three more were stopped unfinished.", "properties": {"electron barrier": {"bar": "missed, with an error in a change of substrate of 0.63 eV, against a bar of 0.40 and 1.31 for predicting no change", "least_change_taken_as_resolved": "0.65 eV"}, "hole barrier": {"bar": "missed, with an error in a change of substrate of 0.80 eV, against a bar of 0.40 and 1.71 for predicting no change", "least_change_taken_as_resolved": "0.8 eV"}}, "failed": {"a barrier's change between two metals on one substrate": "an error of 0.44 eV, against a bar of 0.40 and 0.38 for predicting no change", "work of separation": "an error in a change of 1.04 J/m², against a bar of 0.45 and 0.54 for predicting no change"}}, "known_limit": "Against measurements of liquid metals on crystals with a gap, this method's works of separation did worse than predicting no change. They are those of ideal, clean faces, and can be many times the measured ones, above all on diamond, SiC and nitrides.", "warnings": ["Nothing tests how far the two crystals would react in time, or whether this interface could be grown. Other faces, endings or oxygen contents can give very different values."], "caution": "Some of these results are doubtful; see the notes after them.", "substrate": {"formula": "SnO", "space_group": "P4/nmm", "lattice_lengths_A": [3.797, 3.797, 4.771], "face": "(001)", "cells_in_the_ending": 1, "outer_planes_before_relaxing": "Sn, O₂ at 1.2 Å, Sn at 2.3 Å", "on_the_relaxed_bare_face": "each element's outermost atom lies at a depth of 0.0 Å for Sn and 1.2 Å for O", "hse06_gap_eV": 0.24, "r2scan_rvv10_gap_without_spin_orbit_coupling_eV": -0.01, "spin_orbit_coupling_included": true, "bare_ionisation_energy_eV": 4.37, "bare_electron_affinity_eV": 4.12}, "film": {"formula": "YSi2", "space_group": "I4_1/amd", "lattice_lengths_A": [3.953, 3.953, 14.593], "face": "(001)", "cells_in_the_ending": 1, "outer_planes_before_relaxing": "Si, Y at 1.2 Å, Si at 2.4 Å", "on_the_relaxed_bare_face": "each element's outermost atom lies at a depth of 0.0 Å for Si and 1.2 Å for Y", "note": "The lattice lengths are the unstrained crystal's, and the bare levels the strained film's.", "bare_work_function_eV": 4.59}, "fit": "1 cell of YSi₂(001) on 1 of SnO(001), with [100] along [100], in 14.4 Å² and 32 atoms; the film is strained by −3.9% and −3.9% in the plane and +5.1% along its normal", "values": {"electron_barrier_eV": -0.03, "hole_barrier_eV": 0.27, "work_of_separation_J_per_m2": 1.0, "shortest_distance_across_A": 3.09, "interface_dipole_eV": 0.49}, "standard_errors": {"electron_barrier_eV": 0.2, "hole_barrier_eV": 0.2, "interface_dipole_eV": 0.2}, "definitions": {"electron_barrier_eV": "The substrate's conduction edge less the Fermi level.", "hole_barrier_eV": "The Fermi level less the substrate's valence edge.", "work_of_separation_J_per_m2": "The energy to part the interface into two relaxed slabs, with the film still strained.", "shortest_distance_across_A": "The shortest distance between an atom of the substrate and one of the film.", "interface_dipole_eV": "How far joining raises the film's levels against the substrate's, from where a common vacuum level puts them.", "standard_errors": "Rough allowances for tied endings, a field in a slab, charge in r²SCAN's bands or a semimetal's gap on the k-mesh. They aren't statistical, and leave out the method's own error."}, "search": ["the learned potential PET-MAD, with D3's dispersion, relaxed 32 placings, and has a work of separation of 0.97 J/m² for this one", "SnO ends, before relaxing and in one cell of its face, in Sn, O₂ at 1.2 Å, Sn at 2.3 Å", "YSi₂ ends, before relaxing and in one cell of its face, in Si, Y at 1.2 Å, Si at 2.4 Å"], "other_endings": [], "bonding": "shortest distance across 3.09 Å (Y–Sn, the film's atom first); contacts within 1.17 times their covalent radii and 0.7 Å of both atoms' shortest: Y–Sn 6.9 per nm² at 3.09 Å", "structure": {"cell_A": [[3.797, 0.0, 0.0], [0.0, 3.797, 0.0], [0.0, 0.0, 50.4]], "symbols": "Sn O O Sn Sn O O Sn Sn O O Sn Sn O O Sn Sn O O Sn Si Y Si Si Y Si Si Y Si Si Y Si", "substrate_atoms": 20, "positions_from_the_learned_potential_A": [[3.79, 1.9, 6.68], [3.79, 0.0, 7.84], [1.89, 1.9, 7.84], [1.89, 0.0, 8.99], [0.0, 1.9, 11.58], [0.0, 0.0, 12.73], [1.9, 1.9, 12.73], [1.9, 0.0, 13.88], [0.0, 1.9, 16.35], [0.0, 0.0, 17.5], [1.9, 1.9, 17.5], [1.9, 0.0, 18.66], [0.0, 1.9, 21.12], [0.0, 0.0, 22.27], [1.9, 1.9, 22.27], [1.9, 0.0, 23.43], [0.01, 1.89, 26.07], [0.0, 3.79, 27.22], [1.9, 1.89, 27.22], [1.9, 3.79, 28.36], [0.0, 3.79, 43.72], [1.91, 1.89, 42.57], [0.01, 3.79, 41.41], [1.91, 3.79, 40.07], [0.01, 1.89, 38.86], [1.91, 3.79, 37.69], [1.91, 1.89, 36.33], [0.01, 3.79, 35.16], [1.9, 1.89, 33.94], [0.0, 1.89, 32.6], [1.9, 3.79, 31.42], [0.0, 1.89, 30.28]], "relaxed_positions_A": [[3.79, 1.9, 6.68], [3.79, 0.0, 7.84], [1.89, 1.9, 7.84], [1.89, 0.0, 8.99], [0.0, 1.9, 11.58], [0.0, 0.0, 12.73], [1.9, 1.9, 12.73], [1.9, 0.0, 13.88], [0.0, 1.9, 16.35], [0.0, 0.0, 17.5], [1.9, 1.9, 17.5], [1.9, 0.0, 18.66], [0.0, 1.9, 21.12], [0.0, 0.0, 22.27], [1.9, 1.9, 22.27], [1.9, 0.0, 23.43], [0.0, 1.9, 25.96], [0.0, 3.79, 27.1], [1.9, 1.9, 27.1], [1.9, 3.79, 28.26], [0.0, 3.79, 43.84], [1.9, 1.89, 42.69], [0.0, 3.79, 41.52], [1.9, 3.79, 40.19], [0.01, 1.9, 38.98], [1.91, 3.79, 37.81], [1.9, 1.89, 36.45], [0.01, 3.79, 35.25], [1.9, 1.89, 33.93], [0.01, 1.89, 32.56], [1.9, 3.79, 31.35], [0.0, 1.89, 30.24]], "largest_force_eV_per_A": 0.015}, "notes_on_the_results": {"warnings": ["r²SCAN all but closes SnO's gap, so its edges are less sure.", "The Fermi level has reached r²SCAN's own conduction band, whose carriers hold it back, so the barriers are less sure. The edges are read just behind the relaxed atoms.", "A negative barrier's size isn't reliable, since the edges were corrected after the charge had settled, and the k-mesh misses the band's extremum. It means that there is little or no barrier, and that the other is about the gap."]}, "run_times": ["structure search with the learned potential PET-MAD and D3 (32 atoms): 69 s on 16 vCPUs (Intel Xeon).", "r²SCAN+rVV10 potentials and edges of a bulk crystal in our DFT code (4 atoms): 7 s on 16 vCPUs (Intel Xeon).", "HSE06 band edges of a bulk crystal in our DFT code (4 atoms): 8 s on 16 vCPUs (AMD EPYC).", "r²SCAN+rVV10 relaxation of a slab in our DFT code, 3 runs (12 to 32 atoms): 17 to 33 s each on 16 vCPUs (AMD EPYC).", "r²SCAN+rVV10 single point of a slab in our DFT code, 3 runs (12 to 32 atoms): 24 to 86 s each on 16 vCPUs (AMD EPYC, Intel Xeon)."]}